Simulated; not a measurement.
{"what": "One Ar atom of 25 eV hits Ge(100)-(2×1), with one Cl on each dimer atom, along the normal, as an ion from a plasma would", "aimed_at": "a point 0.1 Å from the highest Ge atom", "series": "Other records change one of the energy, the projectile, the angle, the aim and the surface.", "method": "Born–Oppenheimer dynamics on r²SCAN forces from plane-wave PAW DFT in VASP, at a cutoff of 400 eV, with the PAW files Ge_d, H_GW, Cl_h and Ar_GW, the Γ point, Gaussian smearing of 0.08 eV and no dipole correction. Our script moved the atoms by velocity Verlet, with a varying time step. The slab was relaxed in r²SCAN, to forces of 0.04 eV/Å, and starts at rest, with no thermal or zero-point motion. The Ar arrives as a neutral atom with 25 eV far from the surface, and stands for an ion that has been neutralised on its way in. The atoms at the slab's back are on weak springs, with friction and a mass of at least 16 daltons, so that they take up the shock as a deep solid would. Atoms over 6.4 Å to the side of the first contact have a weaker friction, which takes up what would have spread sideways, unless the projectile has touched them or they're off their sites. Spin-polarised states are tried as atoms come loose. They're also tried every 70 steps while a bond is broken. If a trial's state is lower, and the atom or group that gains the moment is loose, that gets the difference back as motion, having been pulled back by too high a state. Otherwise the difference is lost. Whatever comes clear of the slab is taken out of the cell, and its energy is corrected for the rest of its way by calculating it and the slab apart. The run ends 60 fs after the last atom had 1 eV or was on its way out, or at a limit of time or steps. It goes on for up to 510 fs after the hardest collision while a halogen, or a projectile heavier than He, is driven in and most of the energy is potential, since it may then rebound. If a bond has changed, an atom other than H is over 2 Å from its place, or the slab has gained or lost an atom, it's then relaxed with its back held, which is a sudden quench.", "surface": "The slab was cut from the bulk crystal, with 7 atomic layers and an H-capped back. The lowest 2 layers and their H are held. For this impact it was repeated sideways, to 2 times the area and thickened by 2.8 Å of its crystal. The cell is Ge₁₄₄Cl₁₆H₃₂, over 256 Å², and 14.1 Å thick. Here only 64 atoms count as its back, and the rest are free.", "known_errors": "This is one trajectory, and no yield or mean. The first collision changes smoothly with the aim and the energy, but what leaves and what damage stays can change wholly with a shift of a few tenths of an Å, as a real surface's vibrations would bring. The surface is undamaged, where one under a plasma is soon disordered. The electrons stay in their ground state, so an ion's neutralisation energy and any heating of the electrons are left out. Along the part of its path that lies no more than 1 Å outside the slab, Lindhard and Scharff's formula puts the projectile's loss to them at 0.5 eV (2% of its energy), which is only a rough guide for so slow an atom. The usual cells' sizes and frictions were tested with the learned potential NEP89 and a ZBL repulsion, on 780 impacts of Ar at 25 to 75 eV on 13 surfaces, against cells of about 800 to 1,500 atoms, which for the amorphous ones were wider but no deeper. The projectile's fate was the same in 97%, and the energy that it kept differed by a mean 0.4% of the impact's. Where either cell lost an atom off its top, both lost as many in about 70%. The counts of broken bonds differed by 28% of their mean. This sort of impact hasn't been checked against measurements.", "depths": "Depths count down from the host's top, which is the highest atom of its own elements in the slab at rest, outside any loose molecule, and are negative above that. Bonds are judged by distance.", "first_atoms_near_the_line_of_flight_in_r²SCAN": [{"atom": "Cl", "depth_Å": -2.03, "off_the_line_by_Å": 0.7, "bonded_to": "1 Ge", "its_shortest_bond_Å": 2.16, "Bader_charge_e": -0.51}, {"atom": "Ge", "depth_Å": 0.0, "off_the_line_by_Å": 0.1, "bonded_to": "3 Ge and 1 Cl", "its_shortest_bond_Å": 2.16, "Bader_charge_e": 0.51}, {"atom": "Ge", "depth_Å": 4.17, "off_the_line_by_Å": 1.31, "bonded_to": "4 Ge", "its_shortest_bond_Å": 2.42}, {"atom": "Ge", "depth_Å": 5.51, "off_the_line_by_Å": 0.73, "bonded_to": "4 Ge", "its_shortest_bond_Å": 2.43}], "outcome_in_r²SCAN": "The Ar is reflected, and keeps 0.31 eV (1.2% of its energy). Nothing else leaves within 495 fs. Once relaxed, atoms of the slab that have moved by over 1 Å: 2 Ge and 5 Cl (the deepest began 4.2 Å beneath the host's top). The furthest move is 9.23 Å. Bonds between its remaining atoms that are broken: 4 Ge–Ge and 3 Ge–Cl. New ones: 4 Ge–Cl and 1 Ge–Ge (2.19 to 2.63 Å).", "the_trajectory_in_r²SCAN": {"fs": 495, "steps": 196, "the_projectile's_greatest_depth_Å": -2.27, "its_closest_approaches_Å": {"Cl": 1.66, "Ge": 2.63}, "falls_to_a_lower_electronic_state": ["0.08 eV at 120 fs", "0.04 eV at 333 fs"], "what_came_clear": [{"what": "Ar", "through": "the top", "clear_after_fs": 285, "kinetic_energy_far_away_eV": 0.31, "degrees_from_the_normal": 17, "turned_by_degrees": 163, "cost_of_the_rest_of_its_way_when_taken_out_eV": 0.03}], "greatest_kinetic_energy_of_one_of_the_slab's_atoms_eV": {"Ge": {"in_the_trajectory": 2.09, "from_a_head-on_collision_of_two_free_atoms": 22.89}, "Cl": {"in_the_trajectory": 16.31, "from_a_head-on_collision_of_two_free_atoms": 24.91}}, "where_the_energy_is_at_the_end_eV": {"the_motion_of_all_that_left": 0.31, "the_motion_of_all_that_stayed": 6.53, "potential_energy": 11.98, "taken_up_by_friction": 6.0, "lost_in_changes_of_electronic_state": 0.12, "lost_by_the_total's_error": 0.05}, "some_steps": {"columns": ["fs", "the projectile's depth, Å", "its kinetic energy, eV", "its nearest atom, Å", "the slab's kinetic energy, eV", "the potential energy, eV"], "rows": [[1.2, -5.65, 25.01, "Cl 3.69", 0.0, -0.01], [7.1, -5.0, 24.94, "Cl 3.05", 0.0, 0.07], [13.0, -4.35, 24.04, "Cl 2.43", 0.01, 0.95], [19.3, -3.71, 18.65, "Cl 1.88", 0.47, 5.88], [25.5, -3.22, 8.6, "Cl 1.66", 4.86, 11.62], [29.5, -3.02, 5.49, "Cl 1.81", 10.38, 9.13], [41.6, -2.7, 5.1, "Cl 2.71", 17.92, 1.98], [57.0, -2.42, 2.04, "Cl 2.24", 17.41, 5.57], [92.3, -2.29, 0.56, "Ge 2.81", 15.25, 9.16], [128.6, -2.47, 0.69, "Cl 3.28", 9.49, 14.35], [209.6, -3.2, 0.33, "Cl 3.20", 6.93, 16.07], [251.6, -3.71, 0.34, "Cl 3.75", 7.13, 15.13], [293.6, null, null, null, 7.17, 14.38], [461.6, null, null, null, 6.89, 12.14]]}}, "the_hardest_collision": {"about": "The step with the greatest force on the projectile, before anything had left. Its potential energy counts from the slab at rest and the projectile far away, and is a single point in each method on r²SCAN's structures. ", "fs": 25.5, "depth_Å": -3.22, "nearest_atom": "Cl", "distance_Å": 1.66, "r²SCAN_force_eV_per_Å": 29.4, "the_projectile's_kinetic_energy_eV": 8.6, "potential_energy_eV": {"r²SCAN": 11.62, "r²SCAN+rVV10": 11.5, "PBEsol": 10.84, "RPBE": 11.74}, "the_methods'_spread": "0.90 eV, which is 4% of the impact's energy"}, "afterwards": {"about": "The slab was relaxed in r²SCAN to forces of 0.07 eV/Å, which can leave a few tenths of an eV of strain. The lasting energy is that of this slab, and of each atom or group that was taken out, relaxed and at rest, over the untouched slab's and the free projectile's. The other methods' are single points on r²SCAN's structures. One k-point couples the damage to its periodic images, so each method's value includes +0.61 eV, by which a shifted 2×2 mesh changes r²SCAN's on the same structures.", "lasting_energy_eV (negative is downhill)": {"r²SCAN": 6.12, "r²SCAN+rVV10": 6.06, "PBEsol": 5.29, "RPBE": 5.2}, "methods_on_its_sign": "they agree", "starting_places_with_no_like_atom_within_1_Å": "2 Ge and 5 Cl", "the_furthest_moves_of_over_1_Å": ["Cl from 0.43 -0.55 2.03 to 4.73 -4.07 -5.34", "Ge from 3.78 -3.90 0.00 to 5.35 -1.31 2.75", "Cl from 3.26 -3.39 2.03 to 3.29 -0.99 1.74", "Cl from -2.40 2.27 2.03 to -3.98 3.58 1.37", "Cl from 6.08 -0.55 2.03 to 5.97 0.78 3.21", "Cl from -5.23 5.11 2.03 to -6.31 6.16 1.50", "Ge from 4.67 -4.80 -4.17 to 5.29 -5.49 -3.68"]}, "starting_structure": {"about": "36 atoms at and beneath the first contact, relaxed in r²SCAN. All places are in Cartesian Å, with x and y from the aim, and z from the host's top. The line of flight crosses x = y = 0 at z = 0.00.", "cell": [[11.313, 11.313, 0.0], [-11.313, 11.313, 0.0], [0.0, 0.0, 28.1]], "r²SCAN_gap_on_these_k-points_eV": 1.06, "atoms": ["Cl 0.43 -0.55 2.03", "Cl -2.40 2.27 2.03", "Cl 3.25 2.28 2.03", "Cl -2.41 -3.38 2.03", "Cl 3.26 -3.39 2.03", "Cl 0.43 5.10 2.02", "Cl -5.23 -0.55 2.03", "Ge -0.09 -0.03 0.00", "Ge -1.88 1.76 0.00", "Ge 2.73 2.80 0.00", "Ge -2.92 -2.86 0.00", "Ge 0.95 4.59 0.00", "Ge -4.71 -1.07 0.00", "Ge 3.78 -3.90 0.00", "Ge 1.77 0.93 -1.25", "Ge -1.05 -1.90 -1.25", "Ge -0.93 3.63 -1.25", "Ge -3.76 0.80 -1.25", "Ge 4.73 -2.03 -1.25", "Ge 1.90 -4.85 -1.25", "Ge 4.60 3.75 -1.25", "Ge -3.88 -4.73 -1.25", "Ge 3.25 -0.55 -2.56", "Ge 0.42 -3.38 -2.56", "Ge -2.41 5.11 -2.56", "Ge -5.23 2.28 -2.56", "Ge 0.42 2.28 -2.79", "Ge -2.40 -0.55 -2.79", "Ge 1.84 -1.96 -4.01", "Ge 4.67 0.86 -4.01", "Ge -0.99 -4.79 -4.01", "Ge -0.99 0.86 -4.17", "Ge 1.84 3.69 -4.17", "Ge -3.82 -1.97 -4.17", "Ge -2.42 2.30 -5.50", "Ge 0.45 -0.58 -5.51"]}, "run_times": ["r²SCAN relaxation in VASP (192 atoms): 2,126 s on 32 vCPUs (Intel Xeon).", "single points of a free atom or molecule in VASP, in several spin states (r²SCAN) (1 atoms): 32 s on 16 vCPUs (AMD EPYC).", "a leg of a r²SCAN trajectory in VASP, 11 runs (193 atoms): 1,564 to 10,691 s each on 32 vCPUs (AMD EPYC, Intel Xeon).", "single points in VASP (r²SCAN, r²SCAN+rVV10, PBEsol, RPBE), 3 runs (192 to 193 atoms): 1,191 to 1,681 s each on 32 vCPUs (AMD EPYC).", "single points of a free atom or molecule in VASP, in several spin states (r²SCAN, r²SCAN+rVV10, PBEsol, RPBE) (1 atoms): 54 s on 16 vCPUs (AMD EPYC).", "r²SCAN relaxation in VASP, after an impact (192 atoms): 8,176 s on 32 vCPUs (AMD EPYC).", "single point in VASP (r²SCAN), 2 runs (192 atoms): 2,225 to 2,332 s each on 32 vCPUs (Intel Xeon).", "r²SCAN single point in VASP, with Bader's charges by critic2 (192 atoms): 836 s on 32 vCPUs (AMD EPYC)."]}